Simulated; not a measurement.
{"series": "Pairs of an interstitial H with a defect on a site of N in β-Si3N4, at the charge 0", "what_changes": "the partner", "about": "These values are gathered from the members' own records, and the series may have further members that aren't given here. A pair of members is compared in the methods that have both. The methods disagree on it if two put it in opposite orders, each by more than any stated margin, and it's otherwise too close to tell if one is within that margin. Signs are counted likewise. A percentage is null where the mean size is within the margin. Agreement between methods doesn't show that they're right.", "quantities": [{"quantity": "the relaxation volume, in Å³", "methods_and_checks": ["Plane-wave PAW DFT, from supercells' stresses, with each method on its own lattice. Against measurements, and as a share of their mean size, HSE06 missed the volumes of 12 dopants in Si, Ge, GaAs and diamond by 20% on average, the pressure shifts of 16 levels in Si, Ge, GaAs and InP by 19%, and the traceless dipoles of 6 defects in Si and diamond by 26%, with every clear sign right. Most of those levels' shifts are largely the band's own. No other host was checked, and so no oxide or nitride."], "members": [{"member": "C on a site of N", "HSE06": 4.2, "DD-r²SCAN": 4.2, "r²SCAN": 4.3}, {"member": "Si on a site of N", "HSE06": 15.2, "DD-r²SCAN": 15.2, "r²SCAN": 15.5}], "agreement": {"margin": 0.7, "all methods": {"on_each_member's_sign": {"agree": 2, "disagree": 0}, "on_each_pair's_order": {"agree": 1, "disagree": 0}}, "DD-r²SCAN against HSE06": {"on_each_member's_sign": {"agree": 2, "disagree": 0}, "on_each_pair's_order": {"agree": 1, "disagree": 0}, "mean_difference": 0.0, "mean_absolute_difference_as_percent_of_the_mean_size": 0.0, "mean_absolute_difference_in_changes_between_members_as_percent_of_their_mean_size": 0.0}, "r²SCAN against HSE06": {"on_each_member's_sign": {"agree": 2, "disagree": 0}, "on_each_pair's_order": {"agree": 1, "disagree": 0}, "mean_difference": 0.2, "mean_absolute_difference_as_percent_of_the_mean_size": 2.1, "mean_absolute_difference_in_changes_between_members_as_percent_of_their_mean_size": 1.8}}}]}